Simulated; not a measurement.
{"property": "how strain changes a point defect's energies", "host": "α-Al2O3", "formula": "Al2O3", "defect": "Zn on a site of Al paired with a vacancy of O", "symbol": "Zn_Al–v_O", "method": "Plane-wave PAW DFT, in a supercell of 190 sites with one k-point away from Γ, Gaussian smearing of 0.01 eV and no symmetry, at 0 K and without vibrations, dispersion or spin–orbit coupling. Each charge starts from its own lowest site, structure and spin, which a search of many sites, rebonded shapes and random moves had found in r²SCAN and HSE06, without strain and with an older build. HSE06 relaxed the atoms to 0.005 eV/Å without strain, and to 0.01 at each strain of the series. DD-r²SCAN and r²SCAN each moved the atoms again, without strain. Each method has its own lattice and elastic constants, and its cutoff's middle is 510 eV in HSE06, 570 eV in DD-r²SCAN and 570 eV in r²SCAN. DD-r²SCAN is a dielectric-dependent global hybrid on r²SCAN, whose 32.2% of exact exchange is the inverse of r²SCAN's optical permittivity. G₀W₀ gives only the slope of the host's gap, on r²SCAN's orbitals and lattice and among 4×4×4 k-points. Each relaxed cell was searched for lower electronic states, with an open shell's net spin held. A strained one starts from the unstrained structure and magnetic order, so another form may come lower under strain. Dipoles come from the stress less the perfect supercell's, averaged over the defect's own symmetry. Charged formation energies have Kumagai and Oba's correction, with r²SCAN's static permittivity and its slope in the strain. Their dipoles take the band edge's own slope, in place of the program's estimated offset.", "known_error": "Against measurements, and as a share of their mean size, HSE06 missed the volumes of 12 dopants in Si, Ge, GaAs and diamond by 20% on average, the pressure shifts of 16 levels in Si, Ge, GaAs and InP by 19%, and the traceless dipoles of 6 defects in Si and diamond by 26%, with every clear sign right. Most of those levels' shifts are largely the band's own. No other host was checked, and so no oxide or nitride.", "definitions": "Strain and stress are positive in tension. The conventional cell's a lies along x and its b in the plane of x and y, and tensors are listed as xx, yy, zz, yz, xz and xy. The elastic dipole is minus the formation energy's slope in the strain, with the atoms' chemical potentials fixed. The relaxation volume is that energy's slope in the pressure, where 1 Å³ is 6.24 meV/GPa. It's the crystal's change of volume at a fixed number of sites. An atom's listed neighbours are only its nearest, and may leave out bonds that are over about a tenth longer. So these volumes and the series leave out the new site that a vacancy's atom may take elsewhere, which its formation volume and enthalpy would include. A charged defect's values depend on where its electrons go, and have the Fermi level tied to the valence band's top unless they name the conduction band. Where a strain splits either edge, dipoles and slopes take its mean, while the series takes the highest valence state and the lowest conduction one. Under biaxial strain the crystal is a film on the named plane with a free face, and under uniaxial stress a bar along the named direction with free sides, both by linear elasticity. Slopes are for the printed orientation under each equivalent plane or direction. The series takes at each sign the one that lowers the energy most, as if the defect could turn. Each charge is oriented and turned by itself, so the difference of two charges' printed slopes needn't be a level's. The values hold only for the printed form and its copies under the host's symmetry. Any form on an unlike site or along an unlike bond wasn't strained, though it can lie close in energy and have slopes of the other sign.", "notes": ["By the search it can also take the charge +2, at which it wasn't strained.", "All the methods share a supercell and k-point that needn't have the host's symmetry. Where an unpaired electron has nearly equal orbitals to choose from, that can pick one or turn the dipole."], "host_crystal": {"space_group": "R-3c", "a_b_c_Å": {"HSE06": [4.753, 4.753, 12.98], "DD-r²SCAN": [4.719, 4.719, 12.89], "r²SCAN": [4.759, 4.759, 12.996]}, "volume_per_atom_Å3": {"HSE06": 8.46, "DD-r²SCAN": 8.29, "r²SCAN": 8.5}, "bulk_modulus_GPa": {"HSE06": 258, "DD-r²SCAN": 277, "r²SCAN": 255}, "elastic_constants_in_HSE06_GPa": {"C11": 500, "C12": 166, "C13": 121, "C14": 21, "C24": -21, "C33": 503, "C44": 150, "C56": 21, "C66": 167}, "band_gap_eV": {"HSE06": 8.17, "DD-r²SCAN": 10.51, "r²SCAN": 7.15}, "gap_under_pressure_meV_per_GPa": {"HSE06": 51.3, "DD-r²SCAN": 50.2, "r²SCAN": 49.6, "G₀W₀": 56.8}, "dipole_to_add_per_unit_charge_for_the_conduction_band_in_HSE06_eV": [17.6, 17.6, 5.3, 0.0, 0.0, 0.0]}, "states": [{"charge": 1, "net_spin_μB": 0, "structure_in_HSE06": {"point_group_within_0.1_Å": "1", "in_words": "One Zn has 5 O at 1.91 to 2.10 Å and 1 Al at 2.65 Å, and lies on a site of Al, which in the perfect crystal has 6 neighbours at a mean 1.91 Å. A site of O, which in the perfect crystal has 4 neighbours at a mean 1.91 Å, is empty, with 1 Zn at 1.94 Å and 3 Al at 2.14 to 2.17 Å from its middle.", "nearest_atoms_Å": ["Zn 0.39 -0.79 -0.41", "O 2.11 -0.82 0.43", "O -0.67 -2.15 0.45", "O 1.14 -2.00 -1.86", "O -1.16 -0.69 -1.78", "O 1.06 0.64 -1.80", "Al 0.40 2.16 1.84", "Al -2.29 0.65 1.40", "Al 0.42 2.15 -1.07", "Al 0.34 -0.70 -3.06"]}, "Bader_charges_and_volumes_in_HSE06": "Zn +1.33 e and 9.8 Å³; the perfect host's Al +2.59 e and 3.1 Å³; the perfect host's O -1.72 e and 12.0 Å³", "elastic_dipole_eV": {"HSE06": [8.4, 5.9, 13.5, -0.5, -2.0, 3.0], "DD-r²SCAN": [8.6, 6.1, 13.7, -0.5, -2.1, 3.1], "r²SCAN": [7.8, 5.4, 13.1, -0.5, -1.9, 3.0]}, "relaxation_volume_Å3": {"HSE06": 5.8, "DD-r²SCAN": 5.6, "r²SCAN": 5.6}, "relaxation_volume_with_the_Fermi_level_at_the_conduction_band_Å3": {"HSE06": 14.1, "DD-r²SCAN": 13.6, "r²SCAN": 13.5}, "slopes_of_the_formation_energy": {"meV_per_%_of_biaxial_strain": {"(0 0 1)": {"HSE06": -78, "DD-r²SCAN": -81, "r²SCAN": -70}}, "meV_per_%_of_strain_under_uniaxial_stress": {"[1 0 0]": {"HSE06": -44, "DD-r²SCAN": -46, "r²SCAN": -41}, "[0 1 0]": {"HSE06": 18, "DD-r²SCAN": 18, "r²SCAN": 20}, "[1 1 0]": {"HSE06": -56, "DD-r²SCAN": -59, "r²SCAN": -53}}}}, {"charge": 0, "net_spin_μB": 1, "structure_in_HSE06": {"point_group_within_0.04_Å": "1", "in_words": "One Zn has 2 O at 1.96 Å, 2 O at 2.14 to 2.16 Å and 1 O at 2.33 Å, and lies 0.29 Å from a site of Al, which in the perfect crystal has 6 neighbours at a mean 1.91 Å. A site of O, which in the perfect crystal has 4 neighbours at a mean 1.91 Å, is empty, with 1 Zn at 1.60 Å and 3 Al at 1.98 to 2.10 Å from its middle. The largest moments, in μB, are 0.23 on Zn, 0.18 on Al and 0.11 on Al.", "nearest_atoms_Å": ["Zn -0.74 -0.05 0.30", "O -1.67 -1.65 -0.34", "O -1.88 1.40 -0.34", "Al 1.50 -1.53 -1.22", "Al 1.50 1.38 -1.68", "Al 1.49 1.40 1.12", "O -0.15 -1.36 1.90", "O -0.11 1.25 1.91", "O -2.41 -0.05 1.93"]}, "Bader_charges_and_volumes_in_HSE06": "Zn +0.93 e and 12.1 Å³", "elastic_dipole_eV": {"HSE06": [2.9, 8.8, 5.0, 0.8, 1.0, 1.4], "DD-r²SCAN": [2.9, 9.0, 4.9, 0.7, 1.2, 1.4], "r²SCAN": [2.3, 8.2, 4.5, 0.7, 1.0, 1.4]}, "relaxation_volume_Å3": {"HSE06": 3.4, "DD-r²SCAN": 3.2, "r²SCAN": 3.1}, "slopes_of_the_formation_energy": {"meV_per_%_of_biaxial_strain": {"(0 0 1)": {"HSE06": -93, "DD-r²SCAN": -95, "r²SCAN": -84}}, "meV_per_%_of_strain_under_uniaxial_stress": {"[1 0 0]": {"HSE06": 7, "DD-r²SCAN": 7, "r²SCAN": 10}, "[0 1 0]": {"HSE06": -39, "DD-r²SCAN": -40, "r²SCAN": -35}, "[1 1 0]": {"HSE06": -66, "DD-r²SCAN": -68, "r²SCAN": -63}}}}, {"charge": -1, "net_spin_μB": 0, "structure_in_HSE06": {"point_group_within_0.1_Å": "1", "in_words": "One Zn has 2 O at 2.02 to 2.04 Å, 2 O at 2.31 to 2.34 Å and 2 Al at 2.60 to 2.63 Å, and lies 0.68 Å from a site of Al, which in the perfect crystal has 6 neighbours at a mean 1.91 Å. A site of O, which in the perfect crystal has 4 neighbours at a mean 1.91 Å, is empty, with 1 Zn at 1.24 Å and 3 Al at 1.85 to 2.03 Å from its middle.", "nearest_atoms_Å": ["Zn 0.35 -0.49 0.17", "Al 0.57 1.85 -1.01", "Al -1.81 0.49 -1.49", "O 2.31 -0.74 -0.21", "Al -1.83 0.46 1.22", "O -0.19 -2.42 -0.21", "O 1.33 0.43 2.05", "O -0.96 -0.86 2.07"]}, "Bader_charges_and_volumes_in_HSE06": "Zn +0.13 e and 14.9 Å³", "elastic_dipole_eV": {"HSE06": [9.7, 4.8, 0.5, 0.8, -1.2, 1.6], "DD-r²SCAN": [10.0, 4.7, 0.2, 1.0, -1.2, 1.6], "r²SCAN": [9.2, 4.0, 0.1, 0.8, -1.1, 1.8]}, "relaxation_volume_Å3": {"HSE06": 3.0, "DD-r²SCAN": 2.8, "r²SCAN": 2.7}, "relaxation_volume_with_the_Fermi_level_at_the_conduction_band_Å3": {"HSE06": -5.2, "DD-r²SCAN": -5.3, "r²SCAN": -5.3}, "slopes_of_the_formation_energy": {"meV_per_%_of_biaxial_strain": {"(0 0 1)": {"HSE06": -142, "DD-r²SCAN": -146, "r²SCAN": -131}}, "meV_per_%_of_strain_under_uniaxial_stress": {"[1 0 0]": {"HSE06": -81, "DD-r²SCAN": -83, "r²SCAN": -78}, "[0 1 0]": {"HSE06": -14, "DD-r²SCAN": -16, "r²SCAN": -8}, "[1 1 0]": {"HSE06": -55, "DD-r²SCAN": -55, "r²SCAN": -52}}}}], "levels": [{"transition": "(+1/0)", "above_the_valence_band_eV": {"HSE06": 3.79, "DD-r²SCAN": 4.78, "r²SCAN": 2.95}, "growth_of_its_distance_from_the_valence_band_meV_per_GPa": {"HSE06": -15, "DD-r²SCAN": -15, "r²SCAN": -15}, "growth_of_its_distance_from_the_conduction_band_meV_per_GPa": {"HSE06": 66, "DD-r²SCAN": 65, "r²SCAN": 65}}, {"transition": "(0/-1)", "above_the_valence_band_eV": {"HSE06": 3.97, "DD-r²SCAN": 5.17, "r²SCAN": 3.18}, "growth_of_its_distance_from_the_valence_band_meV_per_GPa": {"HSE06": -3, "DD-r²SCAN": -3, "r²SCAN": -3}, "growth_of_its_distance_from_the_conduction_band_meV_per_GPa": {"HSE06": 54, "DD-r²SCAN": 53, "r²SCAN": 52}}], "agreement_of_the_methods": "Each of the defect's volumes and slopes has 3 methods. Of the 20 that aren't close to zero, they agree on every sign, and their range is a median 9% of the largest size. They agree on the order of the charges' volumes.", "series_in_HSE06": {"hydrostatic_pressure": {"volume_change_%": [-1.5, 0.0, 1.5], "pressure_GPa": [3.99, 0.0, -3.74], "band_gap_eV": [8.369, 8.17, 7.973], "charge_+1": {"change_in_formation_energy_meV": [139, 0, -144], "the_same_at_the_conduction_band_meV": [338, 0, -340], "mean_distance_from_Zn_to_its_5_nearest_O_Å": [1.999, 2.008, 2.016], "mean_distance_from_an_empty_site_of_O_to_its_neighbours_Å": [2.079, 2.097, 2.115]}, "charge_0": {"change_in_formation_energy_meV": [79, 0, -86], "mean_distance_from_Zn_to_its_4_nearest_O_Å": [2.045, 2.056, 2.067], "mean_distance_from_an_empty_site_of_O_to_its_neighbours_Å": [1.916, 1.934, 1.952]}, "charge_-1": {"change_in_formation_energy_meV": [67, 0, -76], "mean_distance_from_Zn_to_its_2_nearest_O_Å": [2.019, 2.031, 2.043], "mean_distance_from_an_empty_site_of_O_to_its_neighbours_Å": [1.76, 1.773, 1.787]}, "(+1/0)_above_the_valence_band_eV": [3.73, 3.79, 3.847], "(0/-1)_above_the_valence_band_eV": [3.962, 3.974, 3.984]}, "biaxial_strain_on_(0 0 1)": {"strain_%": [-2.0, -1.0, 0.0, 1.0, 2.0], "stress_GPa": [-13.01, -6.29, 0.0, 5.88, 11.37], "volume_change_per_unit_strain": 1.52, "band_gap_eV": [8.594, 8.408, 8.17, 7.843, 7.519], "rise_of_the_valence_top_beyond_its_mean_slope_meV": [222, 88, 0, -2, -6], "charge_+1": {"change_in_formation_energy_meV": [335, 155, 0, -89, -201], "the_same_at_the_conduction_band_meV": [759, 393, 0, -416, -852], "mean_distance_from_Zn_to_its_5_nearest_O_Å": [1.988, 1.998, 2.008, 2.018, 2.029], "mean_distance_from_an_empty_site_of_O_to_its_neighbours_Å": [2.059, 2.078, 2.097, 2.116, 2.135]}, "charge_0": {"change_in_formation_energy_meV": [149, 84, 0, -101, -218], "mean_distance_from_Zn_to_its_4_nearest_O_Å": [2.033, 2.044, 2.056, 2.068, 2.08], "mean_distance_from_an_empty_site_of_O_to_its_neighbours_Å": [1.896, 1.915, 1.934, 1.953, 1.973]}, "charge_-1": {"change_in_formation_energy_meV": [30, 46, 0, -147, -307], "mean_distance_from_Zn_to_its_2_nearest_O_Å": [1.993, 2.011, 2.031, 2.053, 2.075], "mean_distance_from_an_empty_site_of_O_to_its_neighbours_Å": [1.742, 1.758, 1.773, 1.789, 1.805]}, "(+1/0)_above_the_valence_band_eV": [3.604, 3.719, 3.79, 3.778, 3.773], "(0/-1)_above_the_valence_band_eV": [3.855, 3.936, 3.974, 3.928, 3.885]}, "uniaxial_stress_along_[1 0 0]_unless_another_is_named": {"strain_%": [-1.0, 0.0, 1.0], "stress_GPa": [-4.3, 0.0, 4.23], "volume_change_per_unit_strain": 0.53, "band_gap_eV": [8.242, 8.17, 8.053], "rise_of_the_valence_top_beyond_its_mean_slope_meV": [40, 0, 0], "charge_+1": {"direction": ["[0 1 0]", null, "[1 1 0]"], "change_in_formation_energy_meV": [18, 0, -62], "the_same_at_the_conduction_band_meV": [91, 0, -179], "mean_distance_from_Zn_to_its_5_nearest_O_Å": [2.006, 2.008, 2.012], "mean_distance_from_an_empty_site_of_O_to_its_neighbours_Å": [2.092, 2.097, 2.106]}, "charge_0": {"direction": ["[1 0 0]", null, "[1 1 0]"], "change_in_formation_energy_meV": [-10, 0, -71], "mean_distance_from_Zn_to_its_4_nearest_O_Å": [2.056, 2.056, 2.061], "mean_distance_from_an_empty_site_of_O_to_its_neighbours_Å": [1.929, 1.934, 1.942]}, "charge_-1": {"direction": ["[0 1 0]", null, "[1 0 0]"], "change_in_formation_energy_meV": [-28, 0, -83], "mean_distance_from_Zn_to_its_2_nearest_O_Å": [2.026, 2.031, 2.041], "mean_distance_from_an_empty_site_of_O_to_its_neighbours_Å": [1.77, 1.773, 1.782]}, "(+1/0)_above_the_valence_band_eV": [3.762, 3.79, 3.782], "(0/-1)_above_the_valence_band_eV": [3.955, 3.974, 3.962]}}, "run_times": ["HSE06 relaxation and search for lower states of the perfect supercell, in the DFT code (190 atoms): 35 s on one H200.", "HSE06 relaxation and search for lower states, in the DFT code, 3 runs (189 atoms): 25 to 33 s each on one H100.", "HSE06 relaxations and searches for lower states under strain of the perfect supercell, in the DFT code (190 atoms): 43 s on one H100.", "HSE06 relaxations and searches for lower states under strain of the perfect supercell, in the DFT code, 4 runs (190 atoms): 38 to 74 s each on one H200.", "HSE06 relaxations and searches for lower states under strain, in the DFT code, 3 runs (189 atoms): 141 to 158 s each on one H100.", "DD-r²SCAN relaxation and search for lower states of the perfect supercell, in the DFT code (190 atoms): 36 s on one H200.", "DD-r²SCAN relaxation and search for lower states, in the DFT code, 3 runs (189 atoms): 34 s each on one H100.", "r²SCAN relaxation and search for lower states of the perfect supercell, in the DFT code (190 atoms): 118 s on 8 vCPUs (AMD EPYC).", "r²SCAN relaxation and search for lower states, in the DFT code, 3 runs (189 atoms): 144 to 252 s each on 8 vCPUs (AMD EPYC 9755)."]}